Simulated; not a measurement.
{"material": "C2/c BiO₂(100) on F-43m BN(110)", "family": "junctions of semiconductors and insulators", "design": {"substrate": "BN F-43m", "film": "BiO2", "fit": 1}, "method": "One abrupt interface between two stoichiometric slabs in vacuum, at 0 K, with the film strained to the substrate. Indices are on the axes of each space group's standard setting. Each crystal was relaxed beforehand in r²SCAN+rVV10 in VASP. The learned potential PET-MAD ranked its faces and endings, and with D3 chose the arrangement, and but for magnetic metals and some other magnets set the film's thinning and inner displacements and each slab's far face, which DFT holds as they are. r²SCAN+rVV10 in our DFT code (PAW, 480 eV, dipole correction) relaxed up to 6 Å on each side of the interface, and the same atoms of each slab alone, for up to three pairs of endings. The values are those of the pair with the highest work of separation less the cost of its two cuts, which is the potential's less what the bare slabs gain in DFT. Band edges are those of the unstrained bulk crystals in HSE06, plus any spin–orbit shift from r²SCAN in VASP, lined up by the atoms' potentials in each slab's middle, and followed to the interface along any field there.", "check_against_measurements": {"summary": "The valence offsets were compared with published measurements on 103 pairs, whatever face was measured, and the conduction offsets on 40, many of them derived from measured gaps. They were 0.91 and 0.93 eV off (root mean square). Half of the valence offsets were within 0.38 eV, but 19 missed by over 1 eV, and the worst by 3.9 eV. Sorted afterwards, those with a face that is said to be made neutral by a partly filled plane, or with a warning of a field, did no better than predicting no change, and those with a gap of over 6 eV were about 1.2 eV off. The work and the dipole are unchecked. About a fifth of the library was added after this comparison: most of its magnets, ordered alloys and semimetals, every crystal of over 24 atoms, and those with Pr, Nd or a noble gas.", "properties": {"valence offset": {"bar": "missed, with a mean error in a change of 0.92 eV, against a bar of 0.35 and 1.76 for predicting no change", "least_change_taken_as_resolved": "0.95 eV"}, "conduction offset": {"bar": "missed, with a mean error in a change of 0.70 eV, against a bar of 0.35 and 1.42 for predicting no change", "least_change_taken_as_resolved": "0.95 eV"}}}, "known_limit": "Our DFT code often warns that a k-mesh, which is shifted off Γ, lacks the crystal's symmetry. For 107 bulk crystals with that warning, the HSE06 gaps were within 0.1 eV of VASP's. Its effect on the slabs is untested.", "warnings": ["Nothing tests how far the two crystals would react in time, or whether this interface could be grown. Other faces, endings or oxygen contents can give very different values."], "caution": "Some of these results are doubtful; see the notes after them.", "substrate": {"formula": "BN", "space_group": "F-43m", "lattice_lengths_A": [3.611, 3.611, 3.611], "face": "(110)", "cells_in_the_ending": 1, "outer_planes_before_relaxing": "BN, BN at 1.3 Å, BN at 2.6 Å", "on_the_relaxed_bare_face": "each element's outermost atom lies at a depth of 0.0 Å for N and 0.2 Å for B", "hse06_gap_eV": 5.79, "r2scan_rvv10_gap_without_spin_orbit_coupling_eV": 4.96, "spin_orbit_coupling_included": false, "bare_ionisation_energy_eV": 7.94, "bare_electron_affinity_eV": 2.15}, "film": {"formula": "BiO2", "space_group": "C2/c", "lattice_lengths_A": [12.357, 5.165, 5.562], "face": "(100)", "cells_in_the_ending": 1, "outer_planes_before_relaxing": "Bi, O₂ at 1.1 Å, O₂ at 2.1 Å, Bi₂ at 2.9 Å (the cut goes through a plane of Bi₂, and leaves it partly filled, with Bi)", "on_the_relaxed_bare_face": "each element's outermost atom lies at a depth of 0.0 Å for Bi and 0.5 Å for O", "note": "The lattice lengths are the unstrained crystal's, and the bare levels the strained film's.", "hse06_gap_eV": 2.31, "r2scan_rvv10_gap_without_spin_orbit_coupling_eV": 1.63, "spin_orbit_coupling_included": true, "bare_ionisation_energy_eV": 6.15, "bare_electron_affinity_eV": 3.84}, "fit": "2 cells of BiO₂(100) on 6 of BN(110), with [010] along [1-10], in 55.3 Å² and 228 atoms; the film is strained by −1.1% and −2.6% in the plane and +1.4% along its normal", "values": {"valence_offset_eV": 1.8, "conduction_offset_eV": -1.69, "work_of_separation_J_per_m2": 0.27, "shortest_distance_across_A": 3.0, "interface_dipole_eV": -0.0, "alignment": "straddling (type I), with the lower conduction edge in BiO₂ and the higher valence edge in BiO₂"}, "standard_errors": {}, "definitions": {"valence_offset_eV": "The film's valence edge less the substrate's.", "conduction_offset_eV": "The film's conduction edge less the substrate's.", "work_of_separation_J_per_m2": "The energy to part the interface into two relaxed slabs, with the film still strained.", "shortest_distance_across_A": "The shortest distance between an atom of the substrate and one of the film.", "interface_dipole_eV": "How far joining raises the film's levels against the substrate's, from where a common vacuum level puts them."}, "search": ["the learned potential PET-MAD, with D3's dispersion, relaxed 32 placings, and has a work of separation of 0.30 J/m² for this one", "BN ends, before relaxing and in one cell of its face, in BN, BN at 1.3 Å, BN at 2.6 Å", "BiO₂ ends, before relaxing and in one cell of its face, in Bi, O₂ at 1.1 Å, O₂ at 2.1 Å, Bi₂ at 2.9 Å (the cut goes through a plane of Bi₂, and leaves it partly filled, with Bi)"], "other_endings": [], "bonding": "shortest distance across 3.00 Å (Bi–N, the film's atom first); contacts within 1.17 times their covalent radii and 0.7 Å of both atoms' shortest: none", "structure": {"cell_A": [[5.106, 0.0, 0.0], [0.0, 10.832, 0.0], [0.0, 0.0, 51.2]], "symbols": "B N B N B N B N B N B N B N B N B N B N B N B N B N B N B N B N B N B N B N B N B N B N B N B N B N B N B N B N B N B N B N B N B N B N B N B N B N B N B N B N B N B N B N B N B N B N B N B N B N B N B N B N B N B N B N B N B N B N B N B N B N B N B N B N B N B N Bi O O O O Bi Bi O O O O Bi Bi O O O O Bi Bi O O O O Bi Bi O O O O Bi Bi O O O O Bi Bi O O O O Bi Bi O O O O Bi Bi O O O O Bi Bi O O O O Bi Bi O O O O Bi Bi O O O O Bi Bi O O O O Bi Bi O O O O Bi Bi O O O O Bi Bi O O O O Bi", "substrate_atoms": 132, "positions_from_the_learned_potential_A": [[5.11, 3.42, 6.82], [1.28, 2.76, 6.6], [1.28, 1.8, 7.82], [5.11, 0.92, 7.84], [0.0, 10.83, 9.16], [1.28, 2.71, 9.15], [1.28, 1.81, 10.42], [0.0, 0.9, 10.42], [0.0, 3.61, 11.69], [1.28, 2.71, 11.69], [1.28, 1.81, 12.97], [0.0, 0.9, 12.97], [0.0, 0.0, 14.25], [1.28, 2.71, 14.25], [1.28, 1.81, 15.52], [0.0, 0.9, 15.52], [0.0, 10.83, 16.77], [1.28, 2.71, 16.8], [1.28, 1.8, 18.11], [0.0, 0.92, 18.1], [0.0, 10.65, 19.12], [1.27, 2.76, 19.35], [5.11, 7.03, 6.82], [1.28, 6.38, 6.6], [1.28, 5.41, 7.82], [5.11, 4.53, 7.84], [0.0, 3.61, 9.16], [1.28, 6.32, 9.15], [1.28, 5.42, 10.42], [0.0, 4.51, 10.42], [0.0, 7.22, 11.69], [1.28, 6.32, 11.69], [1.28, 5.42, 12.97], [0.0, 4.51, 12.97], [0.0, 3.61, 14.25], [1.28, 6.32, 14.25], [1.28, 5.42, 15.52], [0.0, 4.51, 15.52], [0.0, 3.61, 16.78], [1.28, 6.32, 16.8], [1.28, 5.41, 18.12], [0.0, 4.53, 18.11], [0.0, 3.41, 19.13], [1.27, 6.4, 19.34], [5.11, 10.64, 6.82], [1.28, 9.99, 6.6], [1.28, 9.02, 7.82], [5.11, 8.14, 7.84], [0.0, 7.22, 9.16], [1.28, 9.93, 9.15], [1.28, 9.03, 10.42], [0.0, 8.12, 10.42], [0.0, 10.83, 11.69], [1.28, 9.93, 11.69], [1.28, 9.03, 12.97], [0.0, 8.12, 12.97], [0.0, 7.22, 14.25], [1.28, 9.93, 14.25], [1.28, 9.03, 15.52], [0.0, 8.12, 15.52], [0.0, 7.22, 16.77], [1.28, 9.93, 16.79], [1.28, 9.03, 18.1], [0.0, 8.15, 18.08], [0.0, 7.06, 19.09], [1.28, 9.98, 19.33], [2.55, 3.42, 6.82], [3.83, 2.76, 6.6], [3.83, 1.8, 7.82], [2.55, 0.92, 7.84], [2.55, 10.83, 9.16], [3.83, 2.71, 9.15], [3.83, 1.81, 10.42], [2.55, 0.9, 10.42], [2.55, 3.61, 11.69], [3.83, 2.71, 11.69], [3.83, 1.81, 12.97], [2.55, 0.9, 12.97], [2.55, 0.0, 14.25], [3.83, 2.71, 14.25], [3.83, 1.81, 15.52], [2.55, 0.9, 15.52], [2.55, 10.83, 16.77], [3.83, 2.71, 16.8], [3.83, 1.8, 18.11], [2.55, 0.92, 18.1], [2.55, 10.64, 19.12], [3.83, 2.75, 19.35], [2.55, 7.03, 6.82], [3.83, 6.38, 6.6], [3.83, 5.41, 7.82], [2.55, 4.53, 7.84], [2.55, 3.61, 9.16], [3.83, 6.32, 9.15], [3.83, 5.42, 10.42], [2.55, 4.51, 10.42], [2.55, 7.22, 11.69], [3.83, 6.32, 11.69], [3.83, 5.42, 12.97], [2.55, 4.51, 12.97], [2.55, 3.61, 14.25], [3.83, 6.32, 14.25], [3.83, 5.42, 15.52], [2.55, 4.51, 15.52], [2.55, 3.61, 16.78], [3.83, 6.32, 16.8], [3.83, 5.41, 18.11], [2.55, 4.54, 18.12], [2.55, 3.41, 19.14], [3.83, 6.4, 19.34], [2.55, 10.64, 6.82], [3.83, 9.99, 6.6], [3.83, 9.02, 7.82], [2.55, 8.14, 7.84], [2.55, 7.22, 9.16], [3.83, 9.93, 9.15], [3.83, 9.03, 10.42], [2.55, 8.12, 10.42], [2.55, 10.83, 11.69], [3.83, 9.93, 11.69], [3.83, 9.03, 12.97], [2.55, 8.12, 12.97], [2.55, 7.22, 14.25], [3.83, 9.93, 14.25], [3.83, 9.03, 15.52], [2.55, 8.12, 15.52], [2.55, 7.22, 16.77], [3.83, 9.93, 16.79], [3.83, 9.03, 18.1], [2.56, 8.15, 18.09], [2.55, 7.06, 19.12], [3.83, 9.98, 19.33], [1.9, 0.13, 44.6], [2.82, 9.14, 44.08], [3.76, 0.94, 44.06], [1.24, 1.46, 42.93], [0.51, 9.8, 43.09], [2.1, 8.67, 42.22], [4.55, 0.56, 42.19], [2.95, 10.36, 41.3], [3.77, 7.71, 41.37], [1.25, 8.19, 40.39], [0.31, 0.07, 40.36], [4.66, 9.04, 39.25], [2.0, 0.91, 39.25], [0.34, 1.79, 38.14], [1.22, 9.91, 38.13], [3.7, 10.46, 37.14], [2.96, 7.75, 37.14], [4.61, 1.31, 36.28], [2.05, 9.44, 36.28], [0.4, 8.41, 35.42], [1.15, 0.29, 35.42], [3.77, 0.84, 34.42], [2.89, 8.96, 34.42], [2.11, 1.71, 33.31], [4.55, 9.83, 33.31], [2.89, 10.71, 32.19], [3.77, 8.0, 32.19], [1.15, 8.55, 31.2], [0.41, 0.42, 31.2], [2.05, 10.23, 30.34], [4.61, 7.53, 30.34], [2.96, 1.09, 29.48], [3.71, 9.21, 29.48], [1.22, 9.76, 28.48], [0.33, 1.64, 28.48], [4.66, 10.63, 27.37], [2.0, 7.92, 27.37], [0.33, 8.79, 26.2], [1.24, 0.64, 26.25], [3.7, 1.17, 25.32], [2.91, 9.25, 25.22], [4.59, 8.29, 24.36], [2.1, 0.15, 24.4], [0.33, 10.08, 23.62], [1.04, 1.75, 23.54], [3.85, 7.75, 22.51], [2.92, 10.68, 22.52], [4.78, 0.69, 22.0], [1.9, 5.55, 44.6], [2.82, 3.72, 44.08], [3.76, 6.36, 44.06], [1.24, 6.88, 42.93], [0.51, 4.39, 43.09], [2.1, 3.25, 42.22], [4.55, 5.97, 42.19], [2.95, 4.94, 41.3], [3.77, 2.3, 41.37], [1.25, 2.78, 40.39], [0.31, 5.48, 40.36], [4.66, 3.62, 39.25], [2.0, 6.33, 39.25], [0.34, 7.2, 38.14], [1.22, 4.5, 38.13], [3.7, 5.04, 37.14], [2.96, 2.34, 37.14], [4.61, 6.73, 36.28], [2.05, 4.02, 36.28], [0.4, 3.0, 35.42], [1.15, 5.71, 35.42], [3.77, 6.25, 34.42], [2.89, 3.55, 34.42], [2.11, 7.13, 33.31], [4.55, 4.42, 33.31], [2.89, 5.29, 32.19], [3.77, 2.59, 32.19], [1.15, 3.13, 31.2], [0.41, 5.84, 31.2], [2.05, 4.82, 30.34], [4.61, 2.11, 30.34], [2.96, 6.5, 29.48], [3.71, 3.8, 29.48], [1.22, 4.34, 28.48], [0.33, 7.05, 28.48], [4.66, 5.22, 27.37], [2.0, 2.51, 27.37], [0.29, 3.34, 26.27], [1.26, 6.06, 26.29], [3.72, 6.62, 25.33], [2.88, 3.84, 25.31], [4.55, 2.88, 24.44], [2.12, 5.58, 24.45], [0.28, 4.69, 23.82], [1.08, 7.15, 23.53], [3.86, 2.5, 22.55], [2.83, 5.12, 22.58], [4.73, 5.86, 22.05]], "relaxed_positions_A": [[5.11, 3.42, 6.82], [1.28, 2.76, 6.6], [1.28, 1.8, 7.82], [5.11, 0.92, 7.84], [0.0, 10.83, 9.16], [1.28, 2.71, 9.15], [1.28, 1.81, 10.42], [0.0, 0.9, 10.42], [0.0, 3.61, 11.69], [1.28, 2.71, 11.69], [1.28, 1.81, 12.97], [0.0, 0.9, 12.97], [0.0, 0.0, 14.25], [1.28, 2.71, 14.25], [1.28, 1.81, 15.52], [0.0, 0.9, 15.52], [0.0, 10.83, 16.78], [1.27, 2.71, 16.79], [1.27, 1.79, 18.13], [-0.0, 0.92, 18.1], [0.01, 10.65, 19.14], [1.27, 2.76, 19.35], [5.11, 7.03, 6.82], [1.28, 6.38, 6.6], [1.28, 5.41, 7.82], [5.11, 4.53, 7.84], [0.0, 3.61, 9.16], [1.28, 6.32, 9.15], [1.28, 5.42, 10.42], [0.0, 4.51, 10.42], [0.0, 7.22, 11.69], [1.28, 6.32, 11.69], [1.28, 5.42, 12.97], [0.0, 4.51, 12.97], [0.0, 3.61, 14.25], [1.28, 6.32, 14.25], [1.28, 5.42, 15.52], [0.0, 4.51, 15.52], [-0.01, 3.61, 16.79], [1.27, 6.31, 16.8], [1.27, 5.41, 18.14], [-0.01, 4.53, 18.12], [-0.01, 3.42, 19.14], [1.27, 6.39, 19.34], [5.11, 10.64, 6.82], [1.28, 9.99, 6.6], [1.28, 9.02, 7.82], [5.11, 8.14, 7.84], [0.0, 7.22, 9.16], [1.28, 9.93, 9.15], [1.28, 9.03, 10.42], [0.0, 8.12, 10.42], [0.0, 10.83, 11.69], [1.28, 9.93, 11.69], [1.28, 9.03, 12.97], [0.0, 8.12, 12.97], [0.0, 7.22, 14.25], [1.28, 9.93, 14.25], [1.28, 9.03, 15.52], [0.0, 8.12, 15.52], [-0.0, 7.21, 16.78], [1.28, 9.92, 16.79], [1.28, 9.01, 18.12], [0.0, 8.14, 18.09], [0.0, 7.06, 19.11], [1.28, 9.98, 19.33], [2.55, 3.42, 6.82], [3.83, 2.76, 6.6], [3.83, 1.8, 7.82], [2.55, 0.92, 7.84], [2.55, 10.83, 9.16], [3.83, 2.71, 9.15], [3.83, 1.81, 10.42], [2.55, 0.9, 10.42], [2.55, 3.61, 11.69], [3.83, 2.71, 11.69], [3.83, 1.81, 12.97], [2.55, 0.9, 12.97], [2.55, 0.0, 14.25], [3.83, 2.71, 14.25], [3.83, 1.81, 15.52], [2.55, 0.9, 15.52], [2.55, 10.82, 16.78], [3.82, 2.71, 16.79], [3.82, 1.8, 18.12], [2.55, 0.92, 18.1], [2.55, 10.64, 19.14], [3.82, 2.76, 19.35], [2.55, 7.03, 6.82], [3.83, 6.38, 6.6], [3.83, 5.41, 7.82], [2.55, 4.53, 7.84], [2.55, 3.61, 9.16], [3.83, 6.32, 9.15], [3.83, 5.42, 10.42], [2.55, 4.51, 10.42], [2.55, 7.22, 11.69], [3.83, 6.32, 11.69], [3.83, 5.42, 12.97], [2.55, 4.51, 12.97], [2.55, 3.61, 14.25], [3.83, 6.32, 14.25], [3.83, 5.42, 15.52], [2.55, 4.51, 15.52], [2.54, 3.61, 16.79], [3.82, 6.31, 16.8], [3.82, 5.41, 18.13], [2.54, 4.53, 18.12], [2.54, 3.42, 19.16], [3.83, 6.39, 19.35], [2.55, 10.64, 6.82], [3.83, 9.99, 6.6], [3.83, 9.02, 7.82], [2.55, 8.14, 7.84], [2.55, 7.22, 9.16], [3.83, 9.93, 9.15], [3.83, 9.03, 10.42], [2.55, 8.12, 10.42], [2.55, 10.83, 11.69], [3.83, 9.93, 11.69], [3.83, 9.03, 12.97], [2.55, 8.12, 12.97], [2.55, 7.22, 14.25], [3.83, 9.93, 14.25], [3.83, 9.03, 15.52], [2.55, 8.12, 15.52], [2.55, 7.21, 16.78], [3.83, 9.93, 16.79], [3.83, 9.02, 18.12], [2.56, 8.14, 18.1], [2.55, 7.06, 19.14], [3.83, 9.98, 19.33], [1.92, 0.09, 44.68], [2.84, 9.09, 44.16], [3.78, 0.89, 44.13], [1.26, 1.41, 43.01], [0.53, 9.76, 43.17], [2.12, 8.62, 42.3], [4.57, 0.51, 42.27], [2.97, 10.31, 41.37], [3.79, 7.67, 41.44], [1.27, 8.15, 40.46], [0.33, 0.02, 40.43], [4.68, 8.99, 39.33], [2.02, 0.86, 39.33], [0.36, 1.74, 38.21], [1.24, 9.87, 38.21], [3.72, 10.41, 37.21], [2.98, 7.7, 37.22], [4.63, 1.26, 36.36], [2.07, 9.39, 36.36], [0.42, 8.37, 35.5], [1.17, 0.25, 35.5], [3.79, 0.79, 34.5], [2.91, 8.92, 34.5], [2.13, 1.66, 33.39], [4.57, 9.79, 33.38], [2.91, 10.66, 32.27], [3.79, 7.96, 32.27], [1.17, 8.5, 31.27], [0.43, 0.38, 31.27], [2.07, 10.19, 30.41], [4.63, 7.48, 30.41], [2.98, 1.04, 29.56], [3.72, 9.17, 29.56], [1.24, 9.71, 28.56], [0.35, 1.59, 28.56], [4.68, 10.58, 27.44], [2.02, 7.87, 27.44], [0.35, 8.75, 26.28], [1.27, 0.6, 26.33], [3.72, 1.15, 25.38], [2.94, 9.23, 25.29], [4.6, 8.27, 24.43], [2.12, 0.11, 24.48], [0.37, 10.04, 23.68], [1.05, 1.72, 23.63], [3.89, 7.73, 22.58], [2.95, 10.65, 22.61], [4.8, 0.66, 22.1], [1.92, 5.5, 44.68], [2.84, 3.68, 44.16], [3.78, 6.31, 44.13], [1.26, 6.83, 43.01], [0.53, 4.34, 43.17], [2.12, 3.21, 42.3], [4.57, 5.93, 42.27], [2.97, 4.89, 41.37], [3.79, 2.25, 41.44], [1.27, 2.73, 40.46], [0.33, 5.44, 40.43], [4.68, 3.57, 39.33], [2.02, 6.28, 39.33], [0.36, 7.16, 38.21], [1.24, 4.45, 38.21], [3.72, 5.0, 37.21], [2.98, 2.29, 37.22], [4.63, 6.68, 36.36], [2.07, 3.97, 36.36], [0.42, 2.95, 35.5], [1.17, 5.66, 35.5], [3.79, 6.21, 34.5], [2.91, 3.5, 34.5], [2.13, 7.08, 33.39], [4.57, 4.37, 33.38], [2.91, 5.25, 32.27], [3.79, 2.54, 32.27], [1.17, 3.08, 31.27], [0.43, 5.79, 31.27], [2.07, 4.77, 30.41], [4.63, 2.06, 30.41], [2.98, 6.46, 29.56], [3.72, 3.75, 29.56], [1.24, 4.3, 28.56], [0.35, 7.01, 28.56], [4.68, 5.17, 27.44], [2.02, 2.46, 27.44], [0.31, 3.29, 26.35], [1.28, 6.02, 26.37], [3.74, 6.6, 25.39], [2.9, 3.82, 25.39], [4.56, 2.86, 24.52], [2.13, 5.56, 24.53], [0.31, 4.65, 23.89], [1.09, 7.13, 23.62], [3.88, 2.48, 22.63], [2.87, 5.11, 22.67], [4.77, 5.85, 22.15]], "largest_force_eV_per_A": 0.216}, "notes_on_the_results": {"warnings": ["BiO₂'s bare levels, and so the dipole, are those of its partly filled plane, and may be far from a real surface's. So may the line-up, where the crystals hardly bond."]}, "run_times": ["structure search with the learned potential PET-MAD and D3 (228 atoms): 1,240 s on 16 vCPUs (AMD EPYC).", "r²SCAN+rVV10 potentials and edges of a bulk crystal in our DFT code, 2 runs (2 to 12 atoms): 5 to 20 s each on 16 vCPUs (AMD EPYC).", "HSE06 band edges of a bulk crystal in our DFT code, 2 runs (2 to 12 atoms): 6 to 13 s each on 16 vCPUs (AMD EPYC).", "r²SCAN+rVV10 relaxation of a slab in our DFT code, 3 runs (96 to 228 atoms): 130 to 1,270 s each on 16 vCPUs (AMD EPYC).", "r²SCAN+rVV10 single point of a slab in our DFT code, 3 runs (96 to 228 atoms): 31 to 210 s each on 16 vCPUs (AMD EPYC)."]}